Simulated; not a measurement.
{"material": "P-3m1 Ag₂F(01-11) on P4₂/mnm MgF₂(110)", "family": "metals on semiconductors and insulators", "design": {"substrate": "MgF2", "film": "Ag2F", "fit": 1}, "method": "One abrupt interface between two stoichiometric slabs in vacuum, at 0 K, with the film strained to the substrate. Indices are on the axes of each space group's standard setting. Each crystal was relaxed beforehand in r²SCAN+rVV10 in VASP. The learned potential PET-MAD ranked its faces and endings, and with D3 chose the arrangement, and but for magnetic metals and some other magnets set the film's thinning and inner displacements and each slab's far face, which DFT holds as they are. r²SCAN+rVV10 in our DFT code (PAW, 480 eV, dipole correction) relaxed up to 6 Å on each side of the interface, and the same atoms of each slab alone, for up to three pairs of endings. The values are those of the pair with the highest work of separation less the cost of its two cuts, which is the potential's less what the bare slabs gain in DFT. Band edges are those of the unstrained bulk crystals in HSE06, plus any spin–orbit shift from r²SCAN in VASP, lined up by the atoms' potentials in each slab's middle, and followed to the interface along any field there.", "check_against_measurements": {"summary": "The barriers were compared with published measurements on 249 pairs, whatever face was measured and with a pair's two barriers related by its measured gap, and were 0.45 eV off for electrons and 0.53 for holes (root mean square), with the largest misses on wide gaps. Their differences between two substrates under one metal beat predicting none, though for electrons only narrowly without the gaps of over 5 eV, but those between two metals on one substrate didn't: they were 0.44 eV off against 0.38, though 70% of those measured at 0.2 eV or more had the right sign. The works were compared with those of 62 pairs, mostly from liquid drops on ceramics or glass and then raised by 28% (the median by which the solid metals' calculated surface energies exceed their liquids' measured surface tensions), and were 0.76 J/m² too high on average, most of all on nitrides, SiC and diamond, and their differences were worse than predicting none (1.04 against 0.54 J/m²). The dipole is unchecked. Where two metals' barriers were calculated to differ by 0.65 eV or more, the measured difference was typically a third of that, so a ranking of metals is the calculation's, and may not hold in real contacts. The 25 electron barriers that were calculated at 0.6 eV or less, with 1.5 eV or more for holes, were 0.5 eV too low on average. About a fifth of the library was added after this comparison: most of its magnets, ordered alloys and semimetals, every crystal of over 24 atoms, and those with Pr, Nd or a noble gas. Eleven electron barriers with those metals, seven of them Cr's, were then 0.77 eV off, or 0.43 without Cr on BN, which was 2.2 eV too low. Three more were stopped unfinished.", "properties": {"electron barrier": {"bar": "missed, with an error in a change of substrate of 0.63 eV, against a bar of 0.40 and 1.31 for predicting no change", "least_change_taken_as_resolved": "0.65 eV"}, "hole barrier": {"bar": "missed, with an error in a change of substrate of 0.80 eV, against a bar of 0.40 and 1.71 for predicting no change", "least_change_taken_as_resolved": "0.8 eV"}}, "failed": {"a barrier's change between two metals on one substrate": "an error of 0.44 eV, against a bar of 0.40 and 0.38 for predicting no change", "work of separation": "an error in a change of 1.04 J/m², against a bar of 0.45 and 0.54 for predicting no change"}}, "known_limit": "Against measurements of liquid metals on crystals with a gap, this method's works of separation did worse than predicting no change. They are those of ideal, clean faces, and can be many times the measured ones, above all on diamond, SiC and nitrides.", "warnings": ["Nothing tests how far the two crystals would react in time, or whether this interface could be grown. Other faces, endings or oxygen contents can give very different values."], "caution": "Some of these results are doubtful; see the notes after them.", "substrate": {"formula": "MgF2", "space_group": "P4_2/mnm", "lattice_lengths_A": [4.586, 4.586, 3.027], "face": "(110)", "cells_in_the_ending": 1, "outer_planes_before_relaxing": "F, Mg₂F₂ at 1.3 Å, F at 2.6 Å", "on_the_relaxed_bare_face": "each element's outermost atom lies at a depth of 0.0 Å for F and 1.1 Å for Mg", "hse06_gap_eV": 9.63, "r2scan_rvv10_gap_without_spin_orbit_coupling_eV": 8.14, "spin_orbit_coupling_included": false, "bare_ionisation_energy_eV": 11.37, "bare_electron_affinity_eV": 1.74}, "film": {"formula": "Ag2F", "space_group": "P-3m1", "lattice_lengths_A": [2.97, 2.97, 5.714], "face": "(01-11)", "cells_in_the_ending": 1, "outer_planes_before_relaxing": "Ag₂F, Ag₂F at 2.4 Å", "on_the_relaxed_bare_face": "each element's outermost atom lies at a depth of 0.0 Å for F and 0.0 Å for Ag", "note": "The lattice lengths are the unstrained crystal's, and the bare levels the strained film's.", "bare_work_function_eV": 4.7}, "fit": "2 cells of Ag₂F(01-11) on 2 of MgF₂(110), with [2-1-10] along [001], in 39.3 Å² and 102 atoms; the film is strained by +3.5% and +1.9% in the plane and −3.0% along its normal", "values": {"electron_barrier_eV": 4.41, "hole_barrier_eV": 5.22, "work_of_separation_J_per_m2": 1.2, "shortest_distance_across_A": 1.98, "interface_dipole_eV": -1.45}, "standard_errors": {}, "definitions": {"electron_barrier_eV": "The substrate's conduction edge less the Fermi level.", "hole_barrier_eV": "The Fermi level less the substrate's valence edge.", "work_of_separation_J_per_m2": "The energy to part the interface into two relaxed slabs, with the film still strained.", "shortest_distance_across_A": "The shortest distance between an atom of the substrate and one of the film.", "interface_dipole_eV": "How far joining raises the film's levels against the substrate's, from where a common vacuum level puts them."}, "search": ["the learned potential PET-MAD, with D3's dispersion, relaxed 32 placings, and has a work of separation of 1.24 J/m² for this one", "MgF₂ ends, before relaxing and in one cell of its face, in F, Mg₂F₂ at 1.3 Å, F at 2.6 Å", "Ag₂F ends, before relaxing and in one cell of its face, in Ag₂F, Ag₂F at 2.4 Å"], "other_endings": [], "bonding": "shortest distance across 1.98 Å (F–Mg, the film's atom first); contacts within 1.17 times their covalent radii and 0.7 Å of both atoms' shortest: F–Mg 5.1 per nm² at 1.98 Å", "structure": {"cell_A": [[3.027, 0.0, 0.0], [0.0, 12.972, 0.0], [0.0, 0.0, 43.2]], "symbols": "F Mg Mg F F F F Mg Mg F F F F Mg Mg F F F F Mg Mg F F F F Mg Mg F F F F Mg Mg F F F F Mg Mg F F F F Mg Mg F F F F Mg Mg F F F F Mg Mg F F F F Mg Mg F F F F Mg Mg F F F Ag F Ag Ag F Ag Ag F Ag Ag F Ag Ag F Ag Ag F Ag Ag F Ag Ag F Ag Ag F Ag Ag F Ag", "substrate_atoms": 72, "positions_from_the_learned_potential_A": [[3.02, 0.01, 6.67], [0.0, 3.24, 8.07], [1.51, 0.0, 7.82], [1.52, 2.02, 7.87], [1.52, 4.47, 7.86], [3.02, 12.97, 9.22], [3.03, 3.25, 9.98], [0.0, 0.0, 11.2], [1.51, 3.24, 11.28], [1.51, 5.2, 11.24], [1.51, 1.29, 11.23], [0.0, 3.24, 12.53], [0.0, 0.0, 13.21], [0.0, 3.24, 14.49], [1.51, 0.0, 14.49], [1.51, 1.96, 14.49], [1.51, 4.52, 14.49], [0.0, 0.0, 15.77], [0.0, 3.24, 16.46], [0.0, 0.0, 17.73], [1.51, 3.24, 17.73], [1.51, 5.21, 17.73], [1.51, 1.28, 17.73], [0.0, 3.24, 19.01], [0.0, 0.0, 19.7], [3.03, 3.24, 20.96], [1.51, 0.0, 21.01], [1.51, 1.96, 20.98], [1.51, 4.53, 20.98], [0.0, 0.01, 22.31], [3.02, 3.23, 22.91], [0.01, 12.97, 24.33], [1.51, 3.24, 24.16], [1.5, 5.2, 24.26], [1.52, 1.29, 24.3], [3.02, 3.26, 25.43], [3.02, 6.49, 6.67], [0.0, 9.73, 8.07], [1.51, 6.49, 7.82], [1.52, 8.5, 7.87], [1.52, 10.96, 7.86], [3.02, 6.48, 9.22], [3.03, 9.73, 9.98], [0.0, 6.49, 11.2], [1.51, 9.73, 11.28], [1.51, 11.69, 11.24], [1.51, 7.77, 11.23], [0.0, 9.73, 12.53], [0.0, 6.49, 13.21], [0.0, 9.73, 14.49], [1.51, 6.49, 14.49], [1.51, 8.45, 14.49], [1.51, 11.01, 14.49], [0.0, 6.49, 15.77], [0.0, 9.73, 16.46], [0.0, 6.49, 17.73], [1.51, 9.73, 17.73], [1.51, 11.69, 17.73], [1.51, 7.77, 17.73], [0.0, 9.73, 19.01], [0.0, 6.49, 19.7], [3.03, 9.73, 20.96], [1.51, 6.49, 21.01], [1.51, 8.45, 20.98], [1.51, 11.01, 20.98], [3.02, 6.5, 22.32], [3.03, 9.72, 22.91], [3.02, 6.48, 24.33], [1.51, 9.73, 24.16], [1.52, 11.69, 24.26], [1.5, 7.77, 24.3], [0.0, 9.75, 25.43], [2.24, 6.71, 36.45], [0.73, 8.69, 36.53], [2.24, 10.71, 36.33], [0.73, 7.8, 34.21], [2.24, 9.76, 34.1], [0.73, 11.81, 34.06], [2.24, 8.96, 31.91], [0.73, 10.95, 31.85], [2.24, 12.94, 31.79], [0.66, 10.03, 29.62], [2.32, 12.17, 29.47], [2.17, 7.58, 29.54], [2.07, 11.01, 27.38], [3.0, 12.94, 26.32], [0.66, 8.44, 27.33], [0.73, 0.22, 36.45], [2.24, 2.2, 36.53], [0.73, 4.22, 36.33], [2.24, 1.32, 34.21], [0.73, 3.27, 34.1], [2.24, 5.32, 34.06], [0.73, 2.47, 31.91], [2.24, 4.46, 31.85], [0.73, 6.46, 31.79], [2.31, 3.54, 29.62], [0.66, 5.69, 29.47], [0.81, 1.09, 29.54], [0.89, 4.52, 27.39], [0.02, 6.45, 26.32], [2.32, 1.95, 27.33]], "relaxed_positions_A": [[3.02, 0.01, 6.67], [0.0, 3.24, 8.07], [1.51, 0.0, 7.82], [1.52, 2.02, 7.87], [1.52, 4.47, 7.86], [3.02, 12.97, 9.22], [3.03, 3.25, 9.98], [0.0, 0.0, 11.2], [1.51, 3.24, 11.28], [1.51, 5.2, 11.24], [1.51, 1.29, 11.23], [0.0, 3.24, 12.53], [0.0, 0.0, 13.21], [0.0, 3.24, 14.49], [1.51, 0.0, 14.49], [1.51, 1.96, 14.49], [1.51, 4.52, 14.49], [0.0, 0.0, 15.77], [0.0, 3.24, 16.46], [0.0, 0.0, 17.73], [1.51, 3.24, 17.73], [1.51, 5.21, 17.73], [1.51, 1.28, 17.73], [0.0, 3.24, 19.01], [0.0, 0.0, 19.7], [3.03, 3.24, 20.96], [1.51, 0.0, 21.02], [1.51, 1.96, 20.97], [1.51, 4.53, 20.98], [0.0, 0.01, 22.32], [3.02, 3.23, 22.9], [0.0, 12.96, 24.35], [1.51, 3.24, 24.16], [1.51, 5.2, 24.26], [1.51, 1.28, 24.31], [3.02, 3.26, 25.43], [3.02, 6.49, 6.67], [0.0, 9.73, 8.07], [1.51, 6.49, 7.82], [1.52, 8.5, 7.87], [1.52, 10.96, 7.86], [3.02, 6.48, 9.22], [3.03, 9.73, 9.98], [0.0, 6.49, 11.2], [1.51, 9.73, 11.28], [1.51, 11.69, 11.24], [1.51, 7.77, 11.23], [0.0, 9.73, 12.53], [0.0, 6.49, 13.21], [0.0, 9.73, 14.49], [1.51, 6.49, 14.49], [1.51, 8.45, 14.49], [1.51, 11.01, 14.49], [0.0, 6.49, 15.77], [0.0, 9.73, 16.46], [0.0, 6.49, 17.73], [1.51, 9.73, 17.73], [1.51, 11.69, 17.73], [1.51, 7.77, 17.73], [0.0, 9.73, 19.01], [0.0, 6.49, 19.7], [3.03, 9.73, 20.96], [1.51, 6.49, 21.02], [1.51, 8.45, 20.97], [1.51, 11.01, 20.98], [3.02, 6.5, 22.32], [3.03, 9.71, 22.9], [3.02, 6.48, 24.35], [1.52, 9.73, 24.16], [1.52, 11.68, 24.26], [1.51, 7.77, 24.31], [0.01, 9.75, 25.43], [2.24, 6.71, 36.46], [0.73, 8.69, 36.54], [2.25, 10.71, 36.33], [0.73, 7.81, 34.21], [2.25, 9.76, 34.1], [0.73, 11.81, 34.06], [2.24, 8.96, 31.91], [0.73, 10.95, 31.86], [2.25, 12.95, 31.8], [0.66, 10.03, 29.62], [2.35, 12.16, 29.48], [2.17, 7.6, 29.55], [2.06, 11.0, 27.39], [2.99, 12.93, 26.33], [0.65, 8.45, 27.35], [0.73, 0.23, 36.46], [2.25, 2.2, 36.54], [0.73, 4.23, 36.33], [2.24, 1.32, 34.21], [0.73, 3.27, 34.1], [2.24, 5.33, 34.06], [0.73, 2.48, 31.91], [2.24, 4.47, 31.86], [0.73, 6.46, 31.8], [2.31, 3.54, 29.62], [0.63, 5.68, 29.49], [0.81, 1.11, 29.55], [0.91, 4.51, 27.4], [0.04, 6.44, 26.32], [2.33, 1.96, 27.35]], "largest_force_eV_per_A": 0.065}, "notes_on_the_results": {"warnings": ["The joined cell has rearranged, moving an atom of F in Ag₂F by 1.3 Å, and another search could end elsewhere."]}, "run_times": ["structure search with the learned potential PET-MAD and D3 (102 atoms): 147 s on 16 vCPUs (AMD EPYC).", "r²SCAN+rVV10 potentials and edges of a bulk crystal in our DFT code (6 atoms): 3 s on 16 vCPUs (AMD EPYC).", "HSE06 band edges of a bulk crystal in our DFT code (6 atoms): 5 s on 16 vCPUs (Intel Xeon).", "r²SCAN+rVV10 relaxation of a slab in our DFT code, 3 runs (30 to 102 atoms): 40 to 146 s each on 16 vCPUs (Intel Xeon).", "r²SCAN+rVV10 single point of a slab in our DFT code, 3 runs (30 to 102 atoms): 58 to 278 s each on 16 vCPUs (Intel Xeon)."]}